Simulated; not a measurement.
{"series": "Pd clusters on Ir(111)", "what_changes": "the number of atoms", "about": "These values are gathered from the members' own records, and the series may have further members that aren't given here. A pair of members is compared in the methods that have both. The methods disagree on it if two put it in opposite orders, each by more than any stated margin, and it's otherwise too close to tell if one is within that margin. Signs are counted likewise. A percentage is null where the mean size is within the margin. Agreement between methods doesn't show that they're right.", "quantities": [{"quantity": "binding of the last atom, against a lone adatom, in eV", "methods_and_checks": ["Slab DFT in our DFT code, on the lowest flat and heaped clusters that a search with learned potentials and DFT found. Each semilocal method relaxed those, and any hybrid's or VASP's values are single points. A positive binding is a gain. One that breaks or much stretches a bond of the slab counts as reacted, and is used only where no other was found, or where most clusters react. A cluster is heaped if an atom sits on top of others, or stands over 1.2 Å above one and clearly further from the slab, so an upright one counts. Any other is called flat, and can be tilted, puckered or even three-dimensional. Either may be a saddle. This method missed our own marks against measurements. In r²SCAN+rVV10, dimers' binding on metals had a median error of 47% (0.09 eV; always guessing the measured median gives 34%), too strong in 6 of 14, with the right sign in 10 of 11 changes over 0.1 eV. Lone atoms' binding, nearly all on metals, had a median error of 26% (0.53 eV; always guessing the measured median gives 15%), too strong in 21 of 26, with the right sign in 48 of 62 changes over 0.1 eV. Whether the flat cluster of six is the lower gave the observed wetting in 50 of 59 pairs, and wrongly said 'wets' in 9 and 'does not wet' in 0, while guessing that metals alone are wetted gets 50. No nitride, silica or passivated face was among these. The search can miss a form's lowest cluster, and the slab, its mesh or a sheet's cell can be too small. A search of twice the effort from another seed, on 25 random pairs whose surface mostly stays intact, ended over 0.1 eV lower for 8 of 129 structures and as much higher for 1 (by at most 1.2 eV, or 11% of that one's binding against free atoms). It found 6 forms that the first hadn't, and missed 3. With a denser mesh (and a metal one layer thicker) or a wider sheet, the binding per atom of 12 clusters of four against free atoms moved by at most 0.09 eV (2%). Heaped less flat moved by at most 0.11 eV (10% of its mean size), but for one case whose new search missed the lowest heap, by 2.0 eV."], "members": [{"member": "2 atoms", "note": "Its own record lists doubts.", "r²SCAN+rVV10": 0.18, "RPBE": 0.1, "PBEsol": 0.21}, {"member": "3 atoms", "note": "Its own record lists doubts.", "r²SCAN+rVV10": 0.36, "RPBE": 0.21, "PBEsol": 0.42}, {"member": "4 atoms", "note": "Its own record lists doubts.", "r²SCAN+rVV10": 0.36, "RPBE": 0.2, "PBEsol": 0.4}, {"member": "5 atoms", "note": "Its own record lists doubts.", "r²SCAN+rVV10": 0.46, "RPBE": 0.28, "PBEsol": 0.51}, {"member": "6 atoms", "note": "Its own record lists doubts.", "r²SCAN+rVV10": 0.5, "RPBE": 0.31, "PBEsol": 0.55}], "agreement": {"margin": 0.05, "all methods": {"on_each_member's_sign": {"agree": 5, "disagree": 0}, "on_each_pair's_order": {"agree": 8, "disagree": 0, "too_close_to_tell": 2}}, "RPBE against r²SCAN+rVV10": {"on_each_member's_sign": {"agree": 5, "disagree": 0}, "on_each_pair's_order": {"agree": 8, "disagree": 0, "too_close_to_tell": 2}, "mean_difference": -0.152, "mean_absolute_difference_as_percent_of_the_mean_size": 40.9, "mean_absolute_difference_in_changes_between_members_as_percent_of_their_mean_size": 33.8}, "PBEsol against r²SCAN+rVV10": {"on_each_member's_sign": {"agree": 5, "disagree": 0}, "on_each_pair's_order": {"agree": 8, "disagree": 0, "too_close_to_tell": 2}, "mean_difference": 0.046, "mean_absolute_difference_as_percent_of_the_mean_size": 12.4, "mean_absolute_difference_in_changes_between_members_as_percent_of_their_mean_size": 9.5}}}, {"quantity": "energy per atom over the bulk metal, in eV", "methods_and_checks": ["Slab DFT in our DFT code, on the lowest flat and heaped clusters that a search with learned potentials and DFT found. Each semilocal method relaxed those, and any hybrid's or VASP's values are single points. A positive binding is a gain. One that breaks or much stretches a bond of the slab counts as reacted, and is used only where no other was found, or where most clusters react. A cluster is heaped if an atom sits on top of others, or stands over 1.2 Å above one and clearly further from the slab, so an upright one counts. Any other is called flat, and can be tilted, puckered or even three-dimensional. Either may be a saddle. This method missed our own marks against measurements. In r²SCAN+rVV10, dimers' binding on metals had a median error of 47% (0.09 eV; always guessing the measured median gives 34%), too strong in 6 of 14, with the right sign in 10 of 11 changes over 0.1 eV. Lone atoms' binding, nearly all on metals, had a median error of 26% (0.53 eV; always guessing the measured median gives 15%), too strong in 21 of 26, with the right sign in 48 of 62 changes over 0.1 eV. Whether the flat cluster of six is the lower gave the observed wetting in 50 of 59 pairs, and wrongly said 'wets' in 9 and 'does not wet' in 0, while guessing that metals alone are wetted gets 50. No nitride, silica or passivated face was among these. The search can miss a form's lowest cluster, and the slab, its mesh or a sheet's cell can be too small. A search of twice the effort from another seed, on 25 random pairs whose surface mostly stays intact, ended over 0.1 eV lower for 8 of 129 structures and as much higher for 1 (by at most 1.2 eV, or 11% of that one's binding against free atoms). It found 6 forms that the first hadn't, and missed 3. With a denser mesh (and a metal one layer thicker) or a wider sheet, the binding per atom of 12 clusters of four against free atoms moved by at most 0.09 eV (2%). Heaped less flat moved by at most 0.11 eV (10% of its mean size), but for one case whose new search missed the lowest heap, by 2.0 eV."], "members": [{"member": "2 atoms", "note": "Its own record lists doubts.", "r²SCAN+rVV10": 0.34, "RPBE": 0.11, "PBEsol": 0.37}, {"member": "3 atoms", "note": "Its own record lists doubts.", "r²SCAN+rVV10": 0.25, "RPBE": 0.05, "PBEsol": 0.27}, {"member": "4 atoms", "note": "Its own record lists doubts.", "r²SCAN+rVV10": 0.2, "RPBE": 0.03, "PBEsol": 0.22}, {"member": "5 atoms", "note": "Its own record lists doubts.", "r²SCAN+rVV10": 0.16, "RPBE": 0.0, "PBEsol": 0.17}, {"member": "6 atoms", "note": "Its own record lists doubts.", "r²SCAN+rVV10": 0.12, "RPBE": -0.03, "PBEsol": 0.13}], "agreement": {"margin": 0.04, "all methods": {"on_each_member's_sign": {"agree": 2, "disagree": 0, "too_close_to_tell": 3}, "on_each_pair's_order": {"agree": 7, "disagree": 0, "too_close_to_tell": 3}}, "RPBE against r²SCAN+rVV10": {"on_each_member's_sign": {"agree": 2, "disagree": 0, "too_close_to_tell": 3}, "on_each_pair's_order": {"agree": 7, "disagree": 0, "too_close_to_tell": 3}, "mean_difference": -0.182, "mean_absolute_difference_as_percent_of_the_mean_size": 85.0, "mean_absolute_difference_in_changes_between_members_as_percent_of_their_mean_size": 37.7}, "PBEsol against r²SCAN+rVV10": {"on_each_member's_sign": {"agree": 5, "disagree": 0}, "on_each_pair's_order": {"agree": 8, "disagree": 0, "too_close_to_tell": 2}, "mean_difference": 0.018, "mean_absolute_difference_as_percent_of_the_mean_size": 8.4, "mean_absolute_difference_in_changes_between_members_as_percent_of_their_mean_size": 9.4}}}, {"quantity": "heaped less flat, for the whole cluster (positive if flat is lower), in eV", "methods_and_checks": ["Slab DFT in our DFT code, on the lowest flat and heaped clusters that a search with learned potentials and DFT found. Each semilocal method relaxed those, and any hybrid's or VASP's values are single points. A positive binding is a gain. One that breaks or much stretches a bond of the slab counts as reacted, and is used only where no other was found, or where most clusters react. A cluster is heaped if an atom sits on top of others, or stands over 1.2 Å above one and clearly further from the slab, so an upright one counts. Any other is called flat, and can be tilted, puckered or even three-dimensional. Either may be a saddle. This method missed our own marks against measurements. In r²SCAN+rVV10, dimers' binding on metals had a median error of 47% (0.09 eV; always guessing the measured median gives 34%), too strong in 6 of 14, with the right sign in 10 of 11 changes over 0.1 eV. Lone atoms' binding, nearly all on metals, had a median error of 26% (0.53 eV; always guessing the measured median gives 15%), too strong in 21 of 26, with the right sign in 48 of 62 changes over 0.1 eV. Whether the flat cluster of six is the lower gave the observed wetting in 50 of 59 pairs, and wrongly said 'wets' in 9 and 'does not wet' in 0, while guessing that metals alone are wetted gets 50. No nitride, silica or passivated face was among these. The search can miss a form's lowest cluster, and the slab, its mesh or a sheet's cell can be too small. A search of twice the effort from another seed, on 25 random pairs whose surface mostly stays intact, ended over 0.1 eV lower for 8 of 129 structures and as much higher for 1 (by at most 1.2 eV, or 11% of that one's binding against free atoms). It found 6 forms that the first hadn't, and missed 3. With a denser mesh (and a metal one layer thicker) or a wider sheet, the binding per atom of 12 clusters of four against free atoms moved by at most 0.09 eV (2%). Heaped less flat moved by at most 0.11 eV (10% of its mean size), but for one case whose new search missed the lowest heap, by 2.0 eV."], "members": [{"member": "4 atoms", "note": "Its own record lists doubts.", "r²SCAN+rVV10": 1.57, "RPBE": 1.18, "PBEsol": 1.48}, {"member": "5 atoms", "note": "Its own record lists doubts.", "r²SCAN+rVV10": 1.22, "RPBE": 0.95, "PBEsol": 1.2}, {"member": "6 atoms", "note": "Its own record lists doubts.", "r²SCAN+rVV10": 1.19, "RPBE": 1.01, "PBEsol": 1.23}], "agreement": {"margin": 0.05, "all methods": {"on_each_member's_sign": {"agree": 3, "disagree": 0}, "on_each_pair's_order": {"agree": 2, "disagree": 0, "too_close_to_tell": 1}}, "RPBE against r²SCAN+rVV10": {"on_each_member's_sign": {"agree": 3, "disagree": 0}, "on_each_pair's_order": {"agree": 2, "disagree": 0, "too_close_to_tell": 1}, "mean_difference": -0.28, "mean_absolute_difference_as_percent_of_the_mean_size": 21.1, "mean_absolute_difference_in_changes_between_members_as_percent_of_their_mean_size": 55.3}, "PBEsol against r²SCAN+rVV10": {"on_each_member's_sign": {"agree": 3, "disagree": 0}, "on_each_pair's_order": {"agree": 2, "disagree": 0, "too_close_to_tell": 1}, "mean_difference": -0.0233, "mean_absolute_difference_as_percent_of_the_mean_size": 3.8, "mean_absolute_difference_in_changes_between_members_as_percent_of_their_mean_size": 34.2}}}]}